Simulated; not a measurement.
{"subject": "Segregation of P to the Σ5 (001) twist boundary of Cu (fcc)", "series": ["Guests at the Σ5 (001) twist boundary of Cu (fcc), in which the guest changes", "P at the grain boundaries of Cu (fcc), in which the boundary changes", "P at the Σ5 (001) twist boundary of fcc metals, in which the host changes"], "method": "Plane-wave PAW r²SCAN, at a cutoff of 450 eV, with no spin–orbit coupling, zero-point energy or entropy. The periodic cell has 150 sites and one guest for every 0.64 nm² of the boundary, 8.0 Å from its images. Its size is fixed, and its second boundary, whose atoms are held, is 14.6 Å away. The learned potential PET-MAD proposed forms at the boundary from 88 starts. r²SCAN relaxed 11 of those forms, mostly the likeliest to be lowest. The perfect crystal, in a cell of 108 sites, was searched likewise. The starts had the guest both on sites and in holes, and an atom that it replaces goes to the perfect crystal. The boundary has more symmetry than the whole cell, so some of the forms that were relaxed may be near copies. Only the lowest of any that match is listed. A guest beside a vacancy wasn't tried, and a large one may lie lower there. Relaxations ran to 0.015 eV/Å, looser than the program's default, on 6 k-points with a Gaussian smearing of 0.25 eV. Each energy is a single point on 33 k-points, at a smearing of 0.15 eV, with a search for lower electronic states, extrapolated to no smearing. In those the program solves a few k-points and interpolates to the rest, which isn't its default, and the search's trials take a coarser mesh. The other cells' meshes are about as dense. The other methods are such single points on r²SCAN's lowest structures, scaled to their own volume of Cu: PBEsol (360 eV, lengths × 0.9964) and RPBE (360 eV, lengths × 1.0269). Neighbours are an element's atoms up to 1.25 times as far as its nearest. A segregation energy is a form's energy less that of the guest's lowest form in the perfect crystal, so a negative one means that the boundary binds it. Whether the guest would dissolve or precipitate isn't tested.", "known_errors": "In our tests on 14 cases in metals, twice the area moved the lowest segregation energy by 0.04 eV on average (6% of the mean size, and at most 0.20 eV), and the change in the work of separation by 0.05 eV on average (5% of the mean size, and at most 0.39 eV). Harder searches on other potentials found a form over 0.05 eV lower, in the bulk or at the boundary, in none of 40 random cases, and on the faces in 1 of 40.", "lab_check": "This sort missed its lab check, of segregation energies in metals. Differences between guests' enthalpies in one metal were off by 0.43 eV, or 139% of their measured size. The median of three of our higher-energy boundaries stood for a polycrystal. Ours is the lowest site's energy at 0 K, while a measurement is made hot, and averages over many sites.", "clean_boundary": {"method": "r²SCAN", "crystal": "fcc", "sigma": 5, "disorientation_deg": 36.87, "energy_J_m2": 0.824, "excess_volume_A": 0.3, "work_of_separation_J_m2": 2.66, "roomiest_hole_radius_A": 1.87, "roomiest_hole_radius_in_the_bulk_A": 1.79, "repeat_in_coincidence_cells": 1, "found_by": "A search of 11,328 trials on interatomic potentials, ranked by the learned PET-MAD, varied the grains' slide, the boundary's number of atoms and its repeat, at the crystal's composition. r²SCAN relaxed the lowest candidates, and this is the lowest of those that ended soundly, or the simplest that ties with it. Another form lies within 3% of its energy."}, "in_the_perfect_crystal": [{"form": "in place of Cu", "r²SCAN": {"site_without_the_guest": {"neighbours": "12 Cu at a mean 2.53 Å", "Voronoi_volume_A3": 11.4}, "guest_to_neighbours_A": {"Cu": [2.53, 2.53, 2.53, 2.53, 2.53, 2.53, 2.53, 2.53, 2.53, 2.53, 2.53, 2.53]}, "guest_Voronoi_volume_A3": 11.4, "largest_move_of_the_host_A": 0.03, "guest_Bader_charge_e": -0.57}}], "at_the_boundary": [{"form": "in place of Cu, 1.1 Å from the plane", "r²SCAN": {"site_without_the_guest": {"neighbours": "10 Cu at a mean 2.51 Å", "Voronoi_volume_A3": 12.2}, "guest_to_neighbours_A": {"Cu": [2.29, 2.38, 2.38, 2.39, 2.4, 2.42, 2.42, 2.43, 2.53]}, "guest_Voronoi_volume_A3": 11.2, "largest_move_of_the_host_A": 0.24, "guest_Bader_charge_e": -0.56, "segregation_energy_eV": -0.5}}, {"form": "in place of Cu, 2.9 Å from the plane (the tightest site)", "r²SCAN": {"site_without_the_guest": {"neighbours": "12 Cu at a mean 2.52 Å", "Voronoi_volume_A3": 11.3}, "guest_to_neighbours_A": {"Cu": [2.49, 2.49, 2.49, 2.49, 2.5, 2.5, 2.5, 2.51, 2.56, 2.56, 2.56, 2.56]}, "guest_Voronoi_volume_A3": 11.2, "largest_move_of_the_host_A": 0.04, "guest_Bader_charge_e": -0.57, "segregation_energy_eV": 0.0}}, {"form": "in place of Cu, 0.9 Å from the plane (the roomiest site)", "r²SCAN": {"site_without_the_guest": {"neighbours": "12 Cu at a mean 2.62 Å", "Voronoi_volume_A3": 13.0}, "guest_to_neighbours_A": {"Cu": [2.57, 2.57, 2.58, 2.58, 2.59, 2.61, 2.62, 2.65, 2.66, 2.66, 2.67, 2.67]}, "guest_Voronoi_volume_A3": 13.0, "largest_move_of_the_host_A": 0.07, "guest_Bader_charge_e": -0.55, "segregation_energy_eV": 0.06}}], "lowest_form": {"segregation_energy_eV": {"r²SCAN": -0.5, "PBEsol": -0.47, "RPBE": -0.44}, "agreement": "The methods agree on the sign. In r²SCAN, PBEsol and RPBE the boundary binds the guest. They span 0.06 eV, or 12% of the largest."}, "cohesion": {"method": "The cell is parted at the weakest cut that was found for the clean boundary (others may be as weak) by 13 Å of vacuum, with a dipole correction, and relaxed. The change in the work of separation is the guest's energy on the faces less that in its lowest form at the boundary (Rice and Wang's measure), so a positive one strengthens it and a negative one embrittles it. This is ideal brittle parting, with no plasticity, and it matters only as far as the guest gathers there. r²SCAN relaxed 3 of the potential's forms on the faces.", "lab_check": "This sort passed its lab check, of the sign of a guest's effect on cohesion in metals. Most of those measurements are loose, and the size of the change is unchecked.", "with_the_guest_in_its_lowest_form_on_or_just_under_either_face": {"form": "added, 1.3 Å beyond the outermost plane of a face", "r²SCAN": {"guest_to_neighbours_A": {"Cu": [2.23, 2.23, 2.23, 2.23]}, "largest_move_of_the_host_A": 0.12, "guest_Bader_charge_e": -0.44, "change_in_work_function_eV": 0.36, "segregation_energy_eV": -1.26}, "change_in_work_of_separation_eV_per_guest": {"r²SCAN": -0.76, "PBEsol": -0.57, "RPBE": -0.65}, "at_this_coverage": {"r²SCAN": {"J_m2": -0.19, "percent_of_the_clean_work": -7.2}}, "agreement": "The methods agree on the sign. In r²SCAN, PBEsol and RPBE it lowers the work of separation of the boundary. They span 0.19 eV, or 25% of the largest."}, "with_the_guest_left_where_that_cut_finds_it": {"form": "in place of Cu, in the outermost plane of a face", "r²SCAN": {"site_without_the_guest": {"neighbours": "8 Cu at a mean 2.51 Å"}, "guest_to_neighbours_A": {"Cu": [2.43, 2.43, 2.43, 2.44, 2.48, 2.49, 2.49, 2.49]}, "largest_move_of_the_host_A": 0.12, "guest_Bader_charge_e": -0.61, "change_in_work_function_eV": -0.01, "segregation_energy_eV": -0.97}, "change_in_work_of_separation_eV_per_guest": {"r²SCAN": -0.47, "PBEsol": -0.38, "RPBE": -0.33}, "at_this_coverage": {"r²SCAN": {"J_m2": -0.12, "percent_of_the_clean_work": -4.4}}, "agreement": "The methods agree on the sign. In r²SCAN, PBEsol and RPBE it lowers the work of this parting, which isn't the easiest. They span 0.14 eV, or 30% of the largest."}}, "structure": {"about": "The lowest form at the boundary, relaxed in r²SCAN, in Å, from the guest outwards. The boundary is normal to z.", "cell": [[5.654, 5.654, 0.0], [-5.654, 5.654, 0.0], [-2.822, -0.526, 27.417]], "atoms": "P 0.00 0.00 0.00; Cu -0.39 -0.46 2.21; Cu 1.71 -0.58 -1.54; Cu -0.62 -1.70 -1.55; Cu -1.08 2.12 0.27; Cu -1.73 0.57 -1.55; Cu 2.13 1.13 0.21; Cu 0.55 1.73 -1.60; Cu 0.97 -2.21 0.27; Cu -2.26 -1.07 0.41; Cu 0.71 1.87 2.22; Cu 0.00 0.02 -3.37; Cu 1.90 -1.54 2.38; Cu -2.63 0.69 2.35; Cu 1.09 3.43 0.24; Cu -3.46 1.27 0.22; Cu 3.49 -1.14 0.44; Cu -1.21 -3.53 0.26; Cu -1.61 -2.63 2.39; Cu 3.08 0.70 2.33; Cu -1.60 2.98 2.40; Cu 1.14 -2.23 -3.34; Cu 2.27 1.16 -3.34; Cu -2.27 -1.11 -3.35; Cu -1.14 2.30 -3.34; Cu 2.84 -2.78 -1.50; Cu 0.55 -3.91 -1.58; Cu 3.94 0.54 -1.54; Cu -3.94 -0.55 -1.54; Cu 1.26 0.15 4.08; Cu 2.82 2.85 -1.51; Cu -0.58 3.98 -1.52; Cu -0.97 1.25 4.10; Cu 0.65 -3.86 2.17; Cu 0.14 -2.13 4.07; Cu -3.81 -1.50 2.36; Cu -2.11 -0.98 4.13; Cu -1.14 -3.37 -3.34; Cu -3.38 1.16 -3.33; Cu 3.39 -1.11 -3.34; Cu 1.13 3.42 -3.33; Cu 2.38 2.38 4.10; Cu 0.15 3.50 4.13; Cu -0.55 -1.67 -5.14; Cu -1.69 0.60 -5.13; Cu 1.72 -0.53 -5.13; Cu 0.58 1.74 -5.13; Cu 3.52 -0.99 4.17; Cu -5.57 0.06 0.19; Cu -0.45 5.13 2.39; Cu -3.29 2.37 4.11; Cu -0.43 -0.44 5.90; Cu -4.40 0.14 4.11; Cu -0.97 -4.38 4.12; Cu 0.69 1.81 5.91; Cu 1.81 -1.57 5.90; Cu 0.59 -3.93 -5.12; Cu -3.95 -0.53 -5.13; Cu 2.84 -2.79 -5.14; Cu 3.98 0.60 -5.13; Cu -0.55 3.99 -5.13; Cu -2.70 0.69 5.90; Cu 2.84 2.86 -5.14; Cu 5.66 0.02 -3.33; Cu 2.95 0.70 5.90; Cu -1.57 -2.70 5.89; Cu -1.57 2.94 5.90; Cu 0.03 0.04 -6.92; Cu 0.69 -3.83 5.91; Cu -3.83 -1.57 5.89; Cu -2.23 -1.09 -6.92; Cu 1.16 -2.22 -6.93; Cu -1.10 2.30 -6.92; Cu 2.29 1.17 -6.92; Cu -1.10 -3.35 -6.92; Cu -3.36 1.17 -6.92; Cu 3.42 -1.09 -6.92; Cu 1.24 0.11 7.70; Cu 1.16 3.44 -6.93; Cu -1.02 1.24 7.69; Cu -0.43 5.21 5.91; Cu 0.11 -2.14 7.69; Cu -2.15 -1.02 7.68; Cu 0.11 3.51 7.68; Cu 3.50 -1.02 7.67; Cu -3.28 2.38 7.69; Cu -4.41 0.12 7.69; Cu -1.65 0.62 -8.70; Cu -0.53 -1.64 -8.71; Cu 1.74 -0.50 -8.71; Cu 0.61 1.74 -8.71; Cu -1.02 -4.41 7.68; Cu 5.68 0.04 -6.92; Cu -3.28 -3.27 7.69; Cu -0.47 -0.46 9.47; Cu -3.91 -0.51 -8.71; Cu 0.61 -3.91 -8.72; Cu 2.88 -2.78 -8.71; Cu 4.00 0.62 -8.70; Cu -0.53 4.01 -8.71; Cu 2.88 2.88 -8.71; Cu 0.67 1.81 9.47; Cu 1.80 -1.60 9.47; Cu -2.72 0.67 9.47; Cu 2.94 0.67 9.47; Cu -1.60 -2.72 9.46; Cu -1.59 2.94 9.46; Cu 0.67 -3.84 9.47; Cu -3.86 -1.59 9.47; Cu 0.03 0.07 -10.52; Cu 1.19 -2.20 -10.46; Cu -2.19 -1.05 -10.51; Cu -1.08 2.30 -10.52; Cu 2.35 1.18 -10.52; Cu 1.19 3.45 -10.45; Cu -3.31 1.18 -10.52; Cu 3.46 -1.05 -10.51; Cu 1.22 0.10 11.21; Cu -6.13 -0.46 9.47; Cu -1.05 1.26 11.27; Cu 0.06 -2.17 11.27; Cu -2.16 -1.05 11.27; Cu 4.57 2.30 -10.52; Cu 0.06 3.48 11.27; Cu 3.49 -1.06 11.27; Cu 5.69 0.07 -10.52; Cu -3.28 2.37 11.27; Cu -4.43 0.10 11.21; Cu -1.05 -4.40 11.27; Cu -3.28 -3.28 11.27; Cu -0.47 -1.69 -12.25; Cu 1.70 -0.52 -12.25; Cu 0.71 1.79 -12.26; Cu -1.62 0.63 -12.48; Cu 0.71 -3.87 -12.26; Cu 2.88 -2.69 -12.26; Cu -0.47 3.96 -12.25; Cu 2.88 2.97 -12.26; Cu -0.47 -0.40 13.00; Cu 4.03 0.63 -12.48; Cu 0.71 1.77 13.00; Cu 1.70 -1.58 13.01; Cu -2.77 0.59 13.01; Cu 2.88 0.59 13.01; Cu 1.70 5.14 -12.25; Cu -1.62 -2.73 13.23; Cu -1.62 2.92 13.23; Cu -3.95 -1.58 13.01; Cu -4.95 1.77 13.00; Cu -6.12 -0.40 13.00"}, "run_times": ["relaxations with the learned potential PET-MAD, which propose the guest's sites, 3 runs (108 to 150 atoms): 177 to 434 s each on 16 vCPUs (AMD EPYC).", "r²SCAN relaxation, 4 runs (108 to 109 atoms): 95 to 243 s each on 8 vCPUs (AMD EPYC).", "r²SCAN single point, with a search for lower electronic states, in the DFT code, 3 runs (108 to 150 atoms): 354 to 1,585 s each on 16 vCPUs (AMD EPYC, Intel Xeon).", "r²SCAN single point, with a search for lower electronic states, in the DFT code (108 atoms): 32 s on one H200.", "PBEsol stresses of the perfect crystal, for its lattice, in the DFT code (1 atoms): 4 s on 16 vCPUs (AMD EPYC).", "PBEsol single point, with a search for lower electronic states, in the DFT code, 2 runs (108 atoms): 319 to 472 s each on 8 vCPUs (AMD EPYC).", "RPBE stresses of the perfect crystal, for its lattice, in the DFT code (1 atoms): 5 s on 16 vCPUs (AMD EPYC).", "RPBE single point, with a search for lower electronic states, in the DFT code, 2 runs (108 atoms): 466 to 474 s each on 8 vCPUs (AMD EPYC).", "r²SCAN relaxation (150 atoms): 11 s on one H200.", "r²SCAN relaxation, 14 runs (150 to 151 atoms): 166 to 754 s each on 16 vCPUs (AMD EPYC, Intel Xeon).", "r²SCAN single point, with a search for lower electronic states, in the DFT code, 10 runs (150 to 151 atoms): 50 to 77 s each on one H100.", "PBEsol single point, with a search for lower electronic states, in the DFT code, 3 runs (150 to 151 atoms): 26 to 32 s each on one H100.", "PBEsol single point, with a search for lower electronic states, in the DFT code (150 atoms): 820 s on 16 vCPUs (AMD EPYC).", "RPBE single point, with a search for lower electronic states, in the DFT code, 3 runs (150 to 151 atoms): 28 to 34 s each on one H100.", "RPBE single point, with a search for lower electronic states, in the DFT code (150 atoms): 862 s on 16 vCPUs (AMD EPYC).", "r²SCAN relaxation, 4 runs (150 to 151 atoms): 13 to 16 s each on one H100.", "PBEsol single point, with a search for lower electronic states, in the DFT code (150 atoms): 29 s on one H200.", "RPBE single point, with a search for lower electronic states, in the DFT code (150 atoms): 31 s on one H200."]}